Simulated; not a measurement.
{"material": "I4/mcm Mo₅Si₃(110) on F-43m InP(110)", "family": "metals on semiconductors and insulators", "design": {"substrate": "InP", "film": "Mo5Si3", "fit": 1}, "method": "One abrupt interface between two stoichiometric slabs in vacuum, at 0 K, with the film strained to the substrate. Indices are on the axes of each space group's standard setting. Each crystal was relaxed beforehand in r²SCAN+rVV10 in VASP. The learned potential PET-MAD ranked its faces and endings, and with D3 chose the arrangement, and but for magnetic metals and some other magnets set the film's thinning and inner displacements and each slab's far face, which DFT holds as they are. r²SCAN+rVV10 in our DFT code (PAW, 480 eV, dipole correction) relaxed up to 6 Å on each side of the interface, and the same atoms of each slab alone, for up to three pairs of endings. The values are those of the pair with the highest work of separation less the cost of its two cuts, which is the potential's less what the bare slabs gain in DFT. Band edges are those of the unstrained bulk crystals in HSE06, plus any spin–orbit shift from r²SCAN in VASP, lined up by the atoms' potentials in each slab's middle, and followed to the interface along any field there.", "check_against_measurements": {"summary": "The barriers were compared with published measurements on 249 pairs, whatever face was measured and with a pair's two barriers related by its measured gap, and were 0.45 eV off for electrons and 0.53 for holes (root mean square), with the largest misses on wide gaps. Their differences between two substrates under one metal beat predicting none, though for electrons only narrowly without the gaps of over 5 eV, but those between two metals on one substrate didn't: they were 0.44 eV off against 0.38, though 70% of those measured at 0.2 eV or more had the right sign. The works were compared with those of 62 pairs, mostly from liquid drops on ceramics or glass and then raised by 28% (the median by which the solid metals' calculated surface energies exceed their liquids' measured surface tensions), and were 0.76 J/m² too high on average, most of all on nitrides, SiC and diamond, and their differences were worse than predicting none (1.04 against 0.54 J/m²). The dipole is unchecked. Where two metals' barriers were calculated to differ by 0.65 eV or more, the measured difference was typically a third of that, so a ranking of metals is the calculation's, and may not hold in real contacts. The 25 electron barriers that were calculated at 0.6 eV or less, with 1.5 eV or more for holes, were 0.5 eV too low on average. About a fifth of the library was added after this comparison: most of its magnets, ordered alloys and semimetals, every crystal of over 24 atoms, and those with Pr, Nd or a noble gas. Eleven electron barriers with those metals, seven of them Cr's, were then 0.77 eV off, or 0.43 without Cr on BN, which was 2.2 eV too low. Three more were stopped unfinished.", "properties": {"electron barrier": {"bar": "missed, with an error in a change of substrate of 0.63 eV, against a bar of 0.40 and 1.31 for predicting no change", "least_change_taken_as_resolved": "0.65 eV"}, "hole barrier": {"bar": "missed, with an error in a change of substrate of 0.80 eV, against a bar of 0.40 and 1.71 for predicting no change", "least_change_taken_as_resolved": "0.8 eV"}}, "failed": {"a barrier's change between two metals on one substrate": "an error of 0.44 eV, against a bar of 0.40 and 0.38 for predicting no change", "work of separation": "an error in a change of 1.04 J/m², against a bar of 0.45 and 0.54 for predicting no change"}}, "known_limit": "Against measurements of liquid metals on crystals with a gap, this method's works of separation did worse than predicting no change. They are those of ideal, clean faces, and can be many times the measured ones, above all on diamond, SiC and nitrides. Our DFT code often warns that a k-mesh, which is shifted off Γ, lacks the crystal's symmetry. For 107 bulk crystals with that warning, the HSE06 gaps were within 0.1 eV of VASP's. Its effect on the slabs is untested.", "warnings": ["Nothing tests how far the two crystals would react in time, or whether this interface could be grown. Other faces, endings or oxygen contents can give very different values."], "caution": "Some of these results are doubtful; see the notes after them.", "substrate": {"formula": "InP", "space_group": "F-43m", "lattice_lengths_A": [5.886, 5.886, 5.886], "face": "(110)", "cells_in_the_ending": 1, "outer_planes_before_relaxing": "InP, InP at 2.1 Å", "on_the_relaxed_bare_face": "each element's outermost atom lies at a depth of 0.0 Å for P and 0.7 Å for In", "hse06_gap_eV": 1.38, "r2scan_rvv10_gap_without_spin_orbit_coupling_eV": 1.06, "spin_orbit_coupling_included": true, "bare_ionisation_energy_eV": 5.61, "bare_electron_affinity_eV": 4.23}, "film": {"formula": "Mo5Si3", "space_group": "I4/mcm", "lattice_lengths_A": [9.634, 9.634, 4.892], "face": "(110)", "cells_in_the_ending": 1, "outer_planes_before_relaxing": "Mo₂Si, Mo₂ at 1.0 Å, Mo₂Si₂ at 2.4 Å", "on_the_relaxed_bare_face": "each element's outermost atom lies at a depth of 0.0 Å for Si and 0.2 Å for Mo", "note": "The lattice lengths are the unstrained crystal's, and the bare levels the strained film's.", "bare_work_function_eV": 4.63}, "fit": "3 cells of Mo₅Si₃(110) on 4 of InP(110), with [1-11] along [1-1-2], in 98.0 Å² and 184 atoms; the film is strained by −0.2% and −1.8% in the plane and +0.8% along its normal", "values": {"electron_barrier_eV": 0.5, "hole_barrier_eV": 0.88, "work_of_separation_J_per_m2": 2.49, "shortest_distance_across_A": 2.31, "interface_dipole_eV": -0.1}, "standard_errors": {}, "definitions": {"electron_barrier_eV": "The substrate's conduction edge less the Fermi level.", "hole_barrier_eV": "The Fermi level less the substrate's valence edge.", "work_of_separation_J_per_m2": "The energy to part the interface into two relaxed slabs, with the film still strained.", "shortest_distance_across_A": "The shortest distance between an atom of the substrate and one of the film.", "interface_dipole_eV": "How far joining raises the film's levels against the substrate's, from where a common vacuum level puts them."}, "search": ["the learned potential PET-MAD, with D3's dispersion, relaxed 30 placings of 3 pairs of endings, and has a work of separation of 2.54 J/m² for this one", "InP ends, before relaxing and in one cell of its face, in InP, InP at 2.1 Å", "Mo₅Si₃ ends, before relaxing and in one cell of its face, in Mo₂Si, Mo₂ at 1.0 Å, Mo₂Si₂ at 2.4 Å"], "other_endings": ["in the same DFT with Mo₅Si₃ ending in Si, Mo₂Si at 1.0 Å, Mo₂ at 2.0 Å (the cut goes through a plane of Si₂, and leaves it partly filled, with Si), which ranks 1.00 J/m² behind: electron barrier 0.44 eV, hole barrier 0.95 eV, dipole +0.25 eV and work of separation 1.58 J/m², with a bare work function of 4.92 eV for Mo₅Si₃ and Si–P nearest across (its joined cell's furthest atom, of In, moved 1.32 Å; less sure, for a rearranged joined cell and the start of a reaction or of mixing)", "in the same DFT with Mo₅Si₃ ending in Si₂, Mo₂Si at 1.0 Å, Mo₂ at 2.0 Å, which ranks 1.33 J/m² behind: electron barrier 0.21 eV, hole barrier 1.17 eV, dipole +0.42 eV and work of separation 1.16 J/m², with a bare work function of 4.86 eV for Mo₅Si₃ and Si–P nearest across (its joined cell's furthest atom, of P, moved 0.57 Å)"], "bonding": "shortest distance across 2.31 Å (Si–P, the film's atom first); contacts within 1.17 times their covalent radii and 0.7 Å of both atoms' shortest: Si–P 2.0 per nm² at 2.31–2.36 Å, Mo–P 12.2 per nm² at 2.43–2.60 Å, Si–In 2.0 per nm² at 2.72–2.87 Å, Mo–In 10.2 per nm² at 2.80–3.20 Å", "structure": {"cell_A": [[4.162, 5.886, 0.0], [-12.486, 5.886, 0.0], [0.0, 0.0, 50.4]], "symbols": "In P In P In P In P In P In P In P In P In P In P In P In P In P In P In P In P In P In P In P In P In P In P In P In P In P In P In P In P In P In P In P In P In P In P In P In P In P In P In P In P In P In P In P In P Si Si Mo Mo Si Mo Mo Mo Mo Si Si Mo Mo Si Mo Mo Si Si Mo Mo Si Mo Mo Mo Mo Si Si Mo Mo Si Mo Mo Si Si Mo Mo Si Mo Mo Mo Mo Si Si Mo Mo Si Mo Mo Si Si Mo Mo Si Mo Mo Mo Mo Si Si Mo Mo Si Mo Mo Si Si Mo Mo Si Mo Mo Mo Mo Si Si Mo Mo Si Mo Mo Si Si Mo Mo Si Mo Mo Mo Mo Si Si Mo Mo Si Mo Mo", "substrate_atoms": 88, "positions_from_the_learned_potential_A": [[-8.33, 5.47, 8.1], [-6.24, 10.12, 7.44], [-6.24, 8.82, 9.66], [-8.32, 7.35, 9.76], [-8.32, 5.87, 11.85], [-6.24, 10.27, 11.79], [-6.24, 8.83, 13.9], [-8.32, 7.36, 13.9], [-8.32, 5.89, 15.98], [-6.24, 10.3, 15.98], [-6.24, 8.83, 18.06], [-8.32, 7.36, 18.06], [-8.32, 5.89, 20.14], [-6.24, 10.3, 20.14], [-6.24, 8.83, 22.22], [-8.32, 7.36, 22.22], [-8.29, 5.88, 24.27], [-6.22, 10.28, 24.32], [-6.16, 9.01, 26.62], [-8.23, 7.4, 26.33], [-8.98, 5.57, 27.91], [-6.69, 9.65, 29.43], [-4.16, 5.47, 8.1], [-6.24, 4.23, 7.44], [-2.08, 8.82, 9.66], [-4.16, 7.35, 9.76], [-4.16, 5.87, 11.85], [-6.24, 4.38, 11.79], [-2.08, 8.83, 13.9], [-4.16, 7.36, 13.9], [-4.16, 5.89, 15.98], [-6.24, 4.41, 15.98], [-2.08, 8.83, 18.06], [-4.16, 7.36, 18.06], [-4.16, 5.89, 20.14], [-6.24, 4.41, 20.14], [-2.08, 8.83, 22.22], [-4.16, 7.36, 22.22], [-4.15, 5.86, 24.31], [-6.23, 4.39, 24.33], [-2.04, 8.74, 26.37], [-4.17, 7.31, 26.44], [-4.01, 6.38, 28.81], [-6.7, 4.17, 28.56], [-8.33, 11.35, 8.1], [2.08, 4.23, 7.44], [-10.4, 8.82, 9.66], [0.0, 1.47, 9.76], [-8.32, 11.75, 11.85], [2.08, 4.38, 11.79], [-10.41, 8.83, 13.9], [0.0, 1.47, 13.9], [0.0, 0.0, 15.98], [2.08, 4.41, 15.98], [-10.41, 8.83, 18.06], [0.0, 1.47, 18.06], [0.0, 0.0, 20.14], [2.08, 4.41, 20.14], [-10.41, 8.83, 22.22], [0.0, 1.47, 22.22], [-8.35, 11.69, 24.26], [2.03, 4.39, 24.29], [-10.45, 8.62, 26.2], [-0.06, 1.28, 26.4], [-0.1, 0.34, 28.79], [1.8, 3.69, 28.55], [-0.0, 5.47, 8.1], [-2.08, 4.23, 7.44], [-2.08, 2.93, 9.66], [0.0, 7.35, 9.76], [0.0, 5.87, 11.85], [-2.08, 4.38, 11.79], [-2.08, 2.94, 13.9], [0.0, 7.36, 13.9], [0.0, 5.89, 15.98], [-2.08, 4.41, 15.98], [-2.08, 2.94, 18.06], [0.0, 7.36, 18.06], [0.0, 5.89, 20.14], [-2.08, 4.41, 20.14], [-2.08, 2.94, 22.22], [0.0, 7.36, 22.22], [0.0, 5.95, 24.3], [-2.05, 4.42, 24.34], [-1.88, 3.15, 26.63], [0.17, 7.47, 26.37], [-0.37, 5.47, 27.88], [-2.49, 3.81, 29.48], [-12.22, 5.85, 42.96], [-6.68, 9.77, 42.96], [-7.66, 7.61, 41.91], [-9.85, 6.05, 41.91], [-10.14, 8.79, 41.94], [0.41, 1.54, 40.93], [-8.21, 10.16, 40.93], [-9.46, 7.81, 39.53], [-8.07, 5.85, 39.53], [-6.88, 8.16, 39.54], [-10.64, 5.5, 39.54], [-8.19, 10.18, 38.16], [0.38, 1.52, 38.16], [-10.15, 8.79, 37.25], [-9.87, 6.05, 37.13], [-7.66, 7.61, 37.13], [-6.68, 9.78, 36.11], [-12.23, 5.85, 36.12], [-9.04, 9.57, 35.11], [1.25, 2.13, 35.12], [-8.76, 6.83, 35.0], [-10.72, 5.46, 34.06], [-6.8, 8.21, 34.07], [-8.09, 5.84, 32.68], [-9.42, 7.83, 32.71], [-8.24, 10.12, 32.7], [0.49, 1.56, 32.74], [-6.75, 8.14, 31.31], [-10.74, 5.51, 31.28], [-8.76, 6.89, 30.37], [1.28, 2.22, 30.42], [-8.97, 9.67, 30.31], [-2.51, 3.89, 42.96], [-1.13, 1.93, 42.96], [2.05, 5.64, 41.91], [-0.14, 4.09, 41.91], [-0.43, 6.83, 41.94], [-2.37, 5.46, 40.93], [-2.66, 2.31, 40.93], [0.26, 5.85, 39.53], [1.64, 3.89, 39.53], [2.83, 6.19, 39.54], [-0.93, 3.54, 39.54], [-2.64, 2.33, 38.16], [-2.4, 5.45, 38.16], [-0.44, 6.83, 37.25], [-0.15, 4.09, 37.13], [2.05, 5.65, 37.13], [-1.13, 1.93, 36.11], [-2.52, 3.89, 36.12], [-3.5, 1.72, 35.11], [-1.54, 6.06, 35.11], [0.96, 4.86, 35.02], [-1.0, 3.48, 34.06], [2.9, 6.25, 34.07], [1.66, 3.91, 32.7], [0.25, 5.83, 32.74], [-2.73, 2.28, 32.72], [-2.32, 5.5, 32.72], [2.89, 6.26, 31.37], [-0.93, 3.39, 31.31], [0.92, 4.97, 30.35], [-1.54, 5.99, 30.41], [-3.49, 1.73, 30.4], [-5.29, 7.81, 42.96], [-3.9, 5.85, 42.96], [-4.88, 3.68, 41.91], [-2.91, 8.02, 41.91], [-7.37, 4.87, 41.94], [-5.14, 9.39, 40.93], [-5.44, 6.24, 40.93], [-6.68, 3.89, 39.53], [-1.13, 7.81, 39.53], [-4.11, 4.23, 39.54], [-3.7, 7.46, 39.54], [-5.41, 6.25, 38.16], [-5.17, 9.37, 38.16], [-7.37, 4.87, 37.25], [-2.93, 8.01, 37.13], [-4.89, 3.69, 37.13], [-3.91, 5.85, 36.11], [-5.3, 7.81, 36.12], [-6.28, 5.64, 35.12], [-8.47, 4.09, 35.11], [-5.99, 2.93, 35.0], [-3.78, 7.42, 34.08], [-4.03, 4.29, 34.06], [-1.13, 7.82, 32.71], [-6.68, 3.87, 32.64], [-5.51, 6.2, 32.76], [-5.11, 9.45, 32.71], [-4.1, 4.35, 31.29], [-3.79, 7.45, 31.39], [-1.8, 8.63, 30.25], [-8.53, 4.04, 30.32], [-6.24, 5.62, 30.43]], "relaxed_positions_A": [[-8.33, 5.47, 8.1], [-6.24, 10.12, 7.44], [-6.24, 8.82, 9.66], [-8.32, 7.35, 9.76], [-8.32, 5.87, 11.85], [-6.24, 10.27, 11.79], [-6.24, 8.83, 13.9], [-8.32, 7.36, 13.9], [-8.32, 5.89, 15.98], [-6.24, 10.3, 15.98], [-6.24, 8.83, 18.06], [-8.32, 7.36, 18.06], [-8.32, 5.89, 20.14], [-6.24, 10.3, 20.14], [-6.24, 8.83, 22.22], [-8.32, 7.36, 22.22], [-8.31, 5.87, 24.26], [-6.23, 10.27, 24.35], [-6.15, 9.01, 26.66], [-8.22, 7.42, 26.3], [-8.84, 5.63, 27.95], [-6.68, 9.64, 29.36], [-4.16, 5.47, 8.1], [-6.24, 4.23, 7.44], [-2.08, 8.82, 9.66], [-4.16, 7.35, 9.76], [-4.16, 5.87, 11.85], [-6.24, 4.38, 11.79], [-2.08, 8.83, 13.9], [-4.16, 7.36, 13.9], [-4.16, 5.89, 15.98], [-6.24, 4.41, 15.98], [-2.08, 8.83, 18.06], [-4.16, 7.36, 18.06], [-4.16, 5.89, 20.14], [-6.24, 4.41, 20.14], [-2.08, 8.83, 22.22], [-4.16, 7.36, 22.22], [-4.15, 5.87, 24.32], [-6.24, 4.4, 24.32], [-2.03, 8.72, 26.34], [-4.16, 7.3, 26.48], [-4.02, 6.34, 28.84], [-6.67, 4.12, 28.57], [-8.33, 11.35, 8.1], [2.08, 4.23, 7.44], [-10.4, 8.82, 9.66], [0.0, 1.47, 9.76], [-8.32, 11.75, 11.85], [2.08, 4.38, 11.79], [-10.41, 8.83, 13.9], [0.0, 1.47, 13.9], [0.0, 0.0, 15.98], [2.08, 4.41, 15.98], [-10.41, 8.83, 18.06], [0.0, 1.47, 18.06], [0.0, 0.0, 20.14], [2.08, 4.41, 20.14], [-10.41, 8.83, 22.22], [0.0, 1.47, 22.22], [-8.34, 11.69, 24.27], [2.02, 4.4, 24.29], [-10.46, 8.61, 26.19], [-0.06, 1.28, 26.42], [-0.08, 0.39, 28.81], [1.82, 3.65, 28.57], [-0.0, 5.47, 8.1], [-2.08, 4.23, 7.44], [-2.08, 2.93, 9.66], [0.0, 7.35, 9.76], [0.0, 5.87, 11.85], [-2.08, 4.38, 11.79], [-2.08, 2.94, 13.9], [0.0, 7.36, 13.9], [0.0, 5.89, 15.98], [-2.08, 4.41, 15.98], [-2.08, 2.94, 18.06], [0.0, 7.36, 18.06], [0.0, 5.89, 20.14], [-2.08, 4.41, 20.14], [-2.08, 2.94, 22.22], [0.0, 7.36, 22.22], [-0.01, 5.96, 24.31], [-2.05, 4.43, 24.31], [-1.82, 3.22, 26.63], [0.21, 7.52, 26.34], [-0.43, 5.59, 27.88], [-2.51, 3.78, 29.44], [-12.22, 5.84, 42.99], [-6.68, 9.76, 42.99], [-7.66, 7.59, 41.94], [-9.85, 6.04, 41.94], [-10.14, 8.78, 41.96], [0.41, 1.53, 40.96], [-8.21, 10.15, 40.96], [-9.46, 7.8, 39.56], [-8.07, 5.84, 39.56], [-6.88, 8.15, 39.57], [-10.64, 5.49, 39.57], [-8.19, 10.17, 38.19], [0.38, 1.51, 38.19], [-10.15, 8.78, 37.28], [-9.87, 6.04, 37.15], [-7.66, 7.6, 37.16], [-6.68, 9.76, 36.14], [-12.23, 5.84, 36.14], [-9.05, 9.57, 35.14], [1.24, 2.11, 35.12], [-8.76, 6.82, 35.01], [-10.72, 5.44, 34.08], [-6.8, 8.21, 34.07], [-8.09, 5.83, 32.7], [-9.42, 7.82, 32.71], [-8.25, 10.1, 32.73], [0.48, 1.56, 32.76], [-6.75, 8.15, 31.3], [-10.76, 5.47, 31.3], [-8.77, 6.85, 30.38], [1.28, 2.21, 30.46], [-8.98, 9.68, 30.34], [-2.51, 3.88, 42.99], [-1.13, 1.91, 42.99], [2.05, 5.63, 41.94], [-0.14, 4.08, 41.94], [-0.43, 6.82, 41.96], [-2.37, 5.45, 40.96], [-2.66, 2.3, 40.96], [0.25, 5.84, 39.56], [1.64, 3.87, 39.56], [2.83, 6.18, 39.57], [-0.93, 3.53, 39.57], [-2.64, 2.32, 38.19], [-2.4, 5.44, 38.19], [-0.44, 6.82, 37.28], [-0.16, 4.08, 37.15], [2.05, 5.64, 37.16], [-1.13, 1.92, 36.14], [-2.52, 3.88, 36.14], [-3.51, 1.72, 35.13], [-1.54, 6.04, 35.14], [0.95, 4.84, 35.03], [-1.02, 3.48, 34.08], [2.9, 6.23, 34.08], [1.64, 3.89, 32.7], [0.26, 5.82, 32.75], [-2.72, 2.25, 32.75], [-2.31, 5.51, 32.74], [2.91, 6.22, 31.38], [-0.97, 3.43, 31.33], [0.93, 4.96, 30.32], [-1.54, 5.96, 30.43], [-3.51, 1.74, 30.47], [-5.29, 7.8, 42.99], [-3.9, 5.84, 42.99], [-4.89, 3.67, 41.94], [-2.91, 8.01, 41.94], [-7.37, 4.85, 41.96], [-5.14, 9.38, 40.96], [-5.44, 6.22, 40.96], [-6.68, 3.88, 39.56], [-1.13, 7.8, 39.56], [-4.11, 4.22, 39.57], [-3.7, 7.45, 39.57], [-5.42, 6.24, 38.19], [-5.17, 9.36, 38.19], [-7.38, 4.86, 37.28], [-2.93, 8.0, 37.15], [-4.89, 3.68, 37.16], [-3.91, 5.84, 36.14], [-5.3, 7.8, 36.14], [-6.28, 5.65, 35.12], [-8.47, 4.07, 35.13], [-5.99, 2.92, 35.02], [-3.78, 7.42, 34.08], [-4.01, 4.29, 34.06], [-1.12, 7.83, 32.73], [-6.66, 3.87, 32.66], [-5.52, 6.2, 32.77], [-5.1, 9.45, 32.73], [-4.08, 4.32, 31.32], [-3.79, 7.43, 31.42], [-1.79, 8.61, 30.27], [-8.52, 4.03, 30.36], [-6.26, 5.61, 30.46]], "largest_force_eV_per_A": 0.038}, "notes_on_the_results": {"warnings": ["The joined cell has rearranged, moving an atom of P in InP by 1.2 Å, and another search could end elsewhere."]}, "run_times": ["structure search with the learned potential PET-MAD and D3 (184 atoms): 426 s on 16 vCPUs (AMD EPYC).", "r²SCAN+rVV10 potentials and edges of a bulk crystal in our DFT code (2 atoms): 13 s on 16 vCPUs (Intel Xeon).", "HSE06 band edges of a bulk crystal in our DFT code (2 atoms): 19 s on 16 vCPUs (Intel Xeon).", "r²SCAN+rVV10 relaxation of a slab in our DFT code, 7 runs (88 to 184 atoms): 85 to 994 s each on 16 vCPUs (AMD EPYC, Intel Xeon).", "r²SCAN+rVV10 single point of a slab in our DFT code, 3 runs (184 atoms): 367 to 758 s each on 60 vCPUs (Intel Xeon).", "r²SCAN+rVV10 single point of a slab in our DFT code, 4 runs (88 to 96 atoms): 128 to 200 s each on 16 vCPUs (AMD EPYC)."]}